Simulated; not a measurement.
{"material": "C2/c SnNb₂O₆(100) on Pnma Ca₂SiO₄(010)", "family": "junctions of semiconductors and insulators", "design": {"substrate": "Ca2SiO4", "film": "SnNb2O6", "fit": 1}, "method": "One abrupt interface between two stoichiometric slabs in vacuum, at 0 K, with the film strained to the substrate. Indices are on the axes of each space group's standard setting. Each crystal was relaxed beforehand in r²SCAN+rVV10 in VASP. The learned potential PET-MAD ranked its faces and endings, and with D3 chose the arrangement, and but for magnetic metals and some other magnets set the film's thinning and inner displacements and each slab's far face, which DFT holds as they are. r²SCAN+rVV10 in our DFT code (PAW, 480 eV, dipole correction) relaxed up to 6 Å on each side of the interface, and the same atoms of each slab alone, for up to three pairs of endings. The values are those of the pair with the highest work of separation less the cost of its two cuts, which is the potential's less what the bare slabs gain in DFT. Band edges are those of the unstrained bulk crystals in HSE06, plus any spin–orbit shift from r²SCAN in VASP, lined up by the atoms' potentials in each slab's middle, and followed to the interface along any field there.", "check_against_measurements": {"summary": "The valence offsets were compared with published measurements on 103 pairs, whatever face was measured, and the conduction offsets on 40, many of them derived from measured gaps. They were 0.91 and 0.93 eV off (root mean square). Half of the valence offsets were within 0.38 eV, but 19 missed by over 1 eV, and the worst by 3.9 eV. Sorted afterwards, those with a face that is said to be made neutral by a partly filled plane, or with a warning of a field, did no better than predicting no change, and those with a gap of over 6 eV were about 1.2 eV off. The work and the dipole are unchecked. About a fifth of the library was added after this comparison: most of its magnets, ordered alloys and semimetals, every crystal of over 24 atoms, and those with Pr, Nd or a noble gas.", "properties": {"valence offset": {"bar": "missed, with a mean error in a change of 0.92 eV, against a bar of 0.35 and 1.76 for predicting no change", "least_change_taken_as_resolved": "0.95 eV"}, "conduction offset": {"bar": "missed, with a mean error in a change of 0.70 eV, against a bar of 0.35 and 1.42 for predicting no change", "least_change_taken_as_resolved": "0.95 eV"}}}, "known_limit": "Our DFT code often warns that a k-mesh, which is shifted off Γ, lacks the crystal's symmetry. For 107 bulk crystals with that warning, the HSE06 gaps were within 0.1 eV of VASP's. Its effect on the slabs is untested.", "warnings": ["Only those faces of Ca₂SiO₄ that have small cells were tried, so it may have one of lower energy.", "Nothing tests how far the two crystals would react in time, or whether this interface could be grown. Other faces, endings or oxygen contents can give very different values."], "caution": "Some of these results are doubtful; see the notes after them.", "substrate": {"formula": "Ca2SiO4", "space_group": "Pnma", "lattice_lengths_A": [11.174, 6.745, 5.072], "face": "(010)", "cells_in_the_ending": 1, "outer_planes_before_relaxing": "Ca, O₂ at 0.4 Å, Ca₂Si₂O₄ at 1.7 Å (the cut goes through a plane of Ca₂, and leaves it partly filled, with Ca)", "on_the_relaxed_bare_face": "each element's outermost atom lies at a depth of 0.0 Å for Ca, 0.0 Å for O and 1.4 Å for Si", "hse06_gap_eV": 5.93, "r2scan_rvv10_gap_without_spin_orbit_coupling_eV": 4.7, "spin_orbit_coupling_included": false, "bare_ionisation_energy_eV": 6.4, "bare_electron_affinity_eV": 0.47}, "film": {"formula": "SnNb2O6", "space_group": "C2/c", "lattice_lengths_A": [17.081, 4.876, 5.55], "face": "(100)", "cells_in_the_ending": 1, "outer_planes_before_relaxing": "Sn, O₂ at 1.2 Å, O₂ at 2.4 Å, Nb₂ at 2.9 Å (the cut goes through a plane of Sn₂, and leaves it partly filled, with Sn)", "on_the_relaxed_bare_face": "each element's outermost atom lies at a depth of 0.0 Å for Sn, 0.7 Å for O and 2.3 Å for Nb", "note": "The lattice lengths are the unstrained crystal's, and the bare levels the strained film's.", "hse06_gap_eV": 2.48, "r2scan_rvv10_gap_without_spin_orbit_coupling_eV": 1.91, "spin_orbit_coupling_included": true, "bare_ionisation_energy_eV": 5.69, "bare_electron_affinity_eV": 3.21}, "fit": "2 cells of SnNb₂O₆(100) on 1 of Ca₂SiO₄(010), with [010] along [001], in 56.7 Å² and 192 atoms; the film is strained by +4.0% and +0.7% in the plane and −2.0% along its normal", "values": {"valence_offset_eV": 2.05, "conduction_offset_eV": -1.4, "work_of_separation_J_per_m2": 1.21, "shortest_distance_across_A": 2.06, "interface_dipole_eV": 1.35, "alignment": "straddling (type I), with the lower conduction edge in SnNb₂O₆ and the higher valence edge in SnNb₂O₆"}, "standard_errors": {}, "definitions": {"valence_offset_eV": "The film's valence edge less the substrate's.", "conduction_offset_eV": "The film's conduction edge less the substrate's.", "work_of_separation_J_per_m2": "The energy to part the interface into two relaxed slabs, with the film still strained.", "shortest_distance_across_A": "The shortest distance between an atom of the substrate and one of the film.", "interface_dipole_eV": "How far joining raises the film's levels against the substrate's, from where a common vacuum level puts them."}, "search": ["the learned potential PET-MAD, with D3's dispersion, relaxed 32 placings, and has a work of separation of 1.28 J/m² for this one", "Ca₂SiO₄ ends, before relaxing and in one cell of its face, in Ca, O₂ at 0.4 Å, Ca₂Si₂O₄ at 1.7 Å (the cut goes through a plane of Ca₂, and leaves it partly filled, with Ca)", "SnNb₂O₆ ends, before relaxing and in one cell of its face, in Sn, O₂ at 1.2 Å, O₂ at 2.4 Å, Nb₂ at 2.9 Å (the cut goes through a plane of Sn₂, and leaves it partly filled, with Sn)"], "other_endings": [], "bonding": "shortest distance across 2.06 Å (Sn–O, the film's atom first); contacts within 1.17 times their covalent radii and 0.7 Å of both atoms' shortest: Sn–O 1.8 per nm² at 2.06 Å, O–Ca 3.5 per nm² at 2.22–2.28 Å", "structure": {"cell_A": [[5.072, 0.0, 0.0], [0.0, 11.174, 0.0], [0.0, 0.0, 60.48]], "symbols": "Ca O O Ca Ca Si Si O O O O O O Ca Ca O O Ca Ca Si Si O O O O O O Ca Ca O O Ca Ca Si Si O O O O O O Ca Ca O O Ca Ca Si Si O O O O O O Ca Ca O O Ca Ca Si Si O O O O O O Ca Ca O O Ca Ca Si Si O O O O O O Ca Sn O O O O Nb Nb O O O O Nb Nb O O O O Sn Sn O O O O Nb Nb O O O O Nb Nb O O O O Sn Sn O O O O Nb Nb O O O O Nb Nb O O O O Sn Sn O O O O Nb Nb O O O O Nb Nb O O O O Sn Sn O O O O Nb Nb O O O O Nb Nb O O O O Sn Sn O O O O Nb Nb O O O O Nb Nb O O O O Sn", "substrate_atoms": 84, "positions_from_the_learned_potential_A": [[4.86, 10.66, 7.66], [4.6, 8.24, 8.15], [3.61, 1.5, 7.68], [4.94, 3.19, 9.04], [2.58, 8.6, 9.43], [2.82, 1.03, 9.02], [4.88, 6.88, 9.1], [4.28, 5.37, 8.81], [3.41, 10.69, 9.26], [1.18, 0.95, 8.93], [1.39, 6.76, 9.3], [3.42, 1.92, 10.27], [4.05, 7.29, 10.51], [2.63, 5.45, 10.55], [5.04, 0.12, 10.82], [1.41, 9.44, 11.16], [0.97, 3.67, 11.08], [5.06, 7.98, 12.43], [2.58, 2.48, 12.46], [2.15, 10.13, 12.45], [0.38, 4.49, 12.4], [1.09, 5.97, 12.37], [1.51, 0.48, 12.47], [3.77, 10.17, 12.42], [3.83, 4.51, 12.41], [1.03, 3.77, 13.74], [1.51, 9.35, 13.74], [0.0, 0.0, 14.11], [2.54, 5.59, 14.11], [4.04, 7.41, 14.48], [3.56, 1.82, 14.48], [0.05, 3.14, 15.8], [2.48, 8.72, 15.8], [2.9, 1.08, 15.8], [4.71, 6.67, 15.8], [4.05, 5.15, 15.8], [3.56, 10.74, 15.8], [1.28, 1.04, 15.8], [1.26, 6.63, 15.8], [3.56, 1.82, 17.11], [4.04, 7.41, 17.11], [2.54, 5.59, 17.48], [0.0, 0.0, 17.48], [1.51, 9.35, 17.85], [1.03, 3.77, 17.85], [5.02, 8.04, 19.17], [2.59, 2.45, 19.17], [2.17, 10.09, 19.17], [0.37, 4.51, 19.17], [1.03, 6.02, 19.17], [1.51, 0.44, 19.17], [3.8, 10.13, 19.17], [3.81, 4.55, 19.17], [1.03, 3.77, 20.48], [1.51, 9.35, 20.48], [0.0, 0.0, 20.85], [2.54, 5.59, 20.85], [4.04, 7.41, 21.23], [3.56, 1.82, 21.23], [0.03, 3.14, 22.51], [2.52, 8.76, 22.51], [2.9, 1.1, 22.54], [4.68, 6.64, 22.53], [4.01, 5.13, 22.54], [3.58, 10.77, 22.56], [1.28, 1.08, 22.54], [1.23, 6.6, 22.58], [3.55, 1.89, 23.83], [4.0, 7.36, 23.84], [2.51, 5.58, 24.3], [0.01, 0.1, 24.35], [1.5, 9.43, 24.44], [0.92, 3.79, 24.6], [0.14, 8.06, 25.62], [2.46, 2.43, 25.77], [2.28, 10.07, 25.77], [0.26, 4.47, 25.94], [0.96, 5.95, 26.05], [1.7, 0.4, 25.88], [3.88, 9.96, 25.71], [3.71, 4.49, 26.02], [0.9, 3.62, 27.2], [1.78, 9.07, 26.99], [2.27, 5.26, 27.94], [3.97, 10.06, 52.82], [4.86, 2.69, 52.11], [0.62, 10.95, 52.0], [3.06, 0.86, 50.95], [2.81, 3.8, 51.01], [4.2, 2.22, 50.48], [1.53, 10.68, 50.45], [0.11, 9.66, 49.6], [0.67, 1.29, 49.64], [3.16, 2.51, 48.63], [2.62, 10.88, 48.55], [4.14, 9.95, 47.77], [1.66, 1.57, 47.77], [0.16, 0.16, 47.29], [0.56, 2.95, 47.3], [3.34, 9.47, 46.13], [2.47, 1.09, 46.13], [1.77, 10.35, 44.92], [4.04, 1.97, 44.92], [2.46, 2.83, 43.7], [3.34, 0.05, 43.7], [0.56, 0.99, 42.53], [0.16, 9.37, 42.53], [1.66, 2.37, 42.06], [4.14, 10.75, 42.06], [2.59, 9.85, 41.26], [3.21, 1.47, 41.25], [0.67, 2.63, 40.2], [0.06, 11.0, 40.2], [1.6, 10.1, 39.4], [4.2, 1.72, 39.4], [2.7, 0.31, 38.93], [3.1, 3.1, 38.93], [0.8, 9.62, 37.76], [5.0, 1.25, 37.76], [4.3, 10.5, 36.55], [1.5, 2.12, 36.55], [5.0, 2.99, 35.33], [0.8, 0.2, 35.33], [3.1, 1.14, 34.16], [2.7, 9.52, 34.16], [4.23, 2.5, 33.69], [1.59, 10.91, 33.7], [0.05, 9.99, 32.91], [0.66, 1.58, 32.93], [3.23, 2.79, 31.84], [2.57, 11.17, 31.83], [4.16, 10.25, 31.0], [1.79, 1.77, 31.01], [0.13, 0.51, 30.53], [0.55, 3.13, 30.44], [3.36, 9.87, 29.41], [2.5, 1.51, 29.4], [4.6, 2.25, 28.68], [3.97, 4.47, 52.82], [4.86, 8.28, 52.11], [0.62, 5.36, 52.0], [3.06, 6.45, 50.95], [2.81, 9.38, 51.01], [4.2, 7.81, 50.48], [1.53, 5.1, 50.45], [0.11, 4.07, 49.6], [0.67, 6.87, 49.64], [3.16, 8.1, 48.63], [2.62, 5.29, 48.55], [4.14, 4.36, 47.77], [1.66, 7.15, 47.77], [0.16, 5.74, 47.29], [0.56, 8.54, 47.3], [3.34, 3.89, 46.13], [2.47, 6.68, 46.13], [1.77, 4.76, 44.92], [4.04, 7.55, 44.92], [2.46, 8.42, 43.7], [3.34, 5.63, 43.7], [0.56, 6.58, 42.53], [0.16, 3.78, 42.53], [1.66, 7.96, 42.06], [4.14, 5.17, 42.06], [2.59, 4.26, 41.26], [3.21, 7.05, 41.25], [0.67, 8.21, 40.2], [0.06, 5.42, 40.2], [1.6, 4.51, 39.4], [4.2, 7.3, 39.4], [2.7, 5.89, 38.93], [3.1, 8.69, 38.93], [0.8, 4.04, 37.76], [5.0, 6.83, 37.76], [4.3, 4.91, 36.55], [1.5, 7.7, 36.55], [5.0, 8.57, 35.33], [0.8, 5.78, 35.33], [3.1, 6.73, 34.16], [2.7, 3.93, 34.16], [4.19, 8.13, 33.69], [1.63, 5.33, 33.7], [0.12, 4.37, 32.83], [0.65, 7.19, 32.88], [3.19, 8.36, 31.82], [2.62, 5.57, 31.78], [4.17, 4.65, 31.03], [1.63, 7.47, 31.03], [0.18, 6.03, 30.54], [0.55, 8.86, 30.61], [3.58, 4.11, 29.32], [2.3, 7.09, 29.31], [3.42, 8.38, 28.06]], "relaxed_positions_A": [[4.86, 10.66, 7.66], [4.6, 8.24, 8.15], [3.61, 1.5, 7.68], [4.94, 3.19, 9.04], [2.58, 8.6, 9.43], [2.82, 1.03, 9.02], [4.88, 6.88, 9.1], [4.28, 5.37, 8.81], [3.41, 10.69, 9.26], [1.18, 0.95, 8.93], [1.39, 6.76, 9.3], [3.42, 1.92, 10.27], [4.05, 7.29, 10.51], [2.63, 5.45, 10.55], [5.04, 0.12, 10.82], [1.41, 9.44, 11.16], [0.97, 3.67, 11.08], [5.06, 7.98, 12.43], [2.58, 2.48, 12.46], [2.15, 10.13, 12.45], [0.38, 4.49, 12.4], [1.09, 5.97, 12.37], [1.51, 0.48, 12.47], [3.77, 10.17, 12.42], [3.83, 4.51, 12.41], [1.03, 3.77, 13.74], [1.51, 9.35, 13.74], [0.0, 0.0, 14.11], [2.54, 5.59, 14.11], [4.04, 7.41, 14.48], [3.56, 1.82, 14.48], [0.05, 3.14, 15.8], [2.48, 8.72, 15.8], [2.9, 1.08, 15.8], [4.71, 6.67, 15.8], [4.05, 5.15, 15.8], [3.56, 10.74, 15.8], [1.28, 1.04, 15.8], [1.26, 6.63, 15.8], [3.56, 1.82, 17.11], [4.04, 7.41, 17.11], [2.54, 5.59, 17.48], [0.0, 0.0, 17.48], [1.51, 9.35, 17.85], [1.03, 3.77, 17.85], [5.02, 8.04, 19.17], [2.59, 2.45, 19.17], [2.17, 10.09, 19.17], [0.37, 4.51, 19.17], [1.03, 6.02, 19.17], [1.51, 0.44, 19.17], [3.8, 10.13, 19.17], [3.81, 4.55, 19.17], [1.03, 3.77, 20.48], [1.51, 9.35, 20.48], [0.0, 0.0, 20.85], [2.54, 5.59, 20.85], [4.04, 7.41, 21.23], [3.56, 1.82, 21.23], [0.04, 3.14, 22.5], [2.52, 8.76, 22.5], [2.9, 1.09, 22.54], [4.68, 6.63, 22.53], [4.0, 5.13, 22.54], [3.59, 10.77, 22.57], [1.28, 1.07, 22.55], [1.23, 6.6, 22.59], [3.55, 1.89, 23.83], [3.99, 7.35, 23.84], [2.51, 5.58, 24.3], [0.01, 0.1, 24.35], [1.5, 9.43, 24.43], [0.92, 3.79, 24.6], [0.14, 8.05, 25.59], [2.46, 2.43, 25.76], [2.27, 10.06, 25.76], [0.26, 4.47, 25.95], [0.96, 5.96, 26.06], [1.7, 0.4, 25.88], [3.87, 9.93, 25.7], [3.71, 4.5, 26.03], [0.91, 3.62, 27.21], [1.77, 9.06, 26.99], [2.28, 5.27, 27.93], [3.98, 10.07, 52.82], [4.86, 2.7, 52.11], [0.63, 10.96, 52.0], [3.07, 0.87, 50.95], [2.81, 3.81, 51.01], [4.2, 2.23, 50.48], [1.53, 10.69, 50.45], [0.11, 9.67, 49.6], [0.68, 1.3, 49.64], [3.16, 2.52, 48.62], [2.63, 10.89, 48.55], [4.14, 9.96, 47.76], [1.67, 1.58, 47.77], [0.17, 0.17, 47.29], [0.57, 2.96, 47.3], [3.34, 9.48, 46.13], [2.47, 1.1, 46.13], [1.77, 10.36, 44.91], [4.04, 1.98, 44.91], [2.47, 2.84, 43.7], [3.34, 0.06, 43.7], [0.57, 1.0, 42.53], [0.17, 9.38, 42.53], [1.67, 2.38, 42.06], [4.14, 10.76, 42.06], [2.59, 9.86, 41.25], [3.21, 1.48, 41.25], [0.68, 2.64, 40.2], [0.06, 11.01, 40.2], [1.61, 10.11, 39.4], [4.2, 1.73, 39.4], [2.7, 0.32, 38.92], [3.1, 3.11, 38.93], [0.8, 9.63, 37.76], [5.01, 1.25, 37.76], [4.31, 10.51, 36.55], [1.5, 2.13, 36.54], [5.0, 3.0, 35.33], [0.8, 0.21, 35.33], [3.1, 1.15, 34.16], [2.7, 9.53, 34.16], [4.23, 2.52, 33.68], [1.6, 10.93, 33.7], [0.06, 10.0, 32.9], [0.66, 1.59, 32.93], [3.24, 2.8, 31.84], [2.57, 11.18, 31.83], [4.17, 10.25, 31.01], [1.8, 1.78, 31.02], [0.13, 0.51, 30.54], [0.54, 3.13, 30.43], [3.37, 9.86, 29.41], [2.5, 1.51, 29.41], [4.61, 2.29, 28.67], [3.98, 4.48, 52.82], [4.86, 8.29, 52.11], [0.63, 5.37, 52.0], [3.07, 6.46, 50.95], [2.81, 9.39, 51.01], [4.2, 7.82, 50.48], [1.53, 5.11, 50.45], [0.11, 4.08, 49.6], [0.68, 6.88, 49.64], [3.16, 8.11, 48.62], [2.63, 5.3, 48.55], [4.14, 4.37, 47.76], [1.67, 7.16, 47.77], [0.17, 5.75, 47.29], [0.57, 8.55, 47.3], [3.34, 3.9, 46.13], [2.47, 6.69, 46.13], [1.77, 4.77, 44.91], [4.04, 7.56, 44.91], [2.47, 8.43, 43.7], [3.34, 5.64, 43.7], [0.57, 6.58, 42.53], [0.17, 3.79, 42.53], [1.67, 7.97, 42.06], [4.14, 5.18, 42.06], [2.59, 4.27, 41.25], [3.21, 7.06, 41.25], [0.68, 8.22, 40.2], [0.06, 5.43, 40.2], [1.61, 4.52, 39.4], [4.2, 7.31, 39.4], [2.7, 5.9, 38.92], [3.1, 8.7, 38.93], [0.8, 4.05, 37.76], [5.01, 6.84, 37.76], [4.31, 4.92, 36.55], [1.5, 7.71, 36.54], [5.0, 8.58, 35.33], [0.8, 5.79, 35.33], [3.1, 6.74, 34.16], [2.7, 3.94, 34.16], [4.2, 8.15, 33.69], [1.64, 5.34, 33.7], [0.12, 4.38, 32.83], [0.65, 7.2, 32.88], [3.19, 8.37, 31.82], [2.63, 5.57, 31.79], [4.18, 4.66, 31.04], [1.64, 7.47, 31.03], [0.19, 6.03, 30.54], [0.56, 8.87, 30.6], [3.56, 4.12, 29.33], [2.33, 7.09, 29.31], [3.42, 8.4, 28.04]], "largest_force_eV_per_A": 0.056}, "notes_on_the_results": {"warnings": ["Ca₂SiO₄'s bare levels, and so the dipole, are those of its partly filled plane, and may be far from a real surface's. So may the line-up, where the crystals hardly bond.", "The slab of SnNb₂O₆ carries a field, by which its levels are put 0.12 eV higher at the interface than in its middle. The values are less sure for that.", "SnNb₂O₆'s bare levels, and so the dipole, are those of its partly filled plane, and may be far from a real surface's. So may the line-up, where the crystals hardly bond."]}, "run_times": ["structure search with the learned potential PET-MAD and D3 (192 atoms): 496 s on 16 vCPUs (AMD EPYC).", "r²SCAN+rVV10 potentials and edges of a bulk crystal in our DFT code, 2 runs (18 to 28 atoms): 15 to 25 s each on 16 vCPUs (AMD EPYC, Intel Xeon).", "HSE06 band edges of a bulk crystal in our DFT code, 2 runs (18 to 28 atoms): 12 to 21 s each on 60 vCPUs (AMD EPYC).", "r²SCAN+rVV10 relaxation of a slab in our DFT code, 3 runs (84 to 192 atoms): 66 to 378 s each on 16 vCPUs (AMD EPYC, Intel Xeon).", "r²SCAN+rVV10 single point of a slab in our DFT code, 3 runs (84 to 192 atoms): 54 to 276 s each on 16 vCPUs (AMD EPYC)."]}